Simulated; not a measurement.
{"series": "Adsorption of the chlorosilanes on Ge(100)-(2×1), with one Cl on each dimer atom, beyond DFT", "what_changes": "the number of Cl", "about": "These values are gathered from the members' own records, and the series may have further members that aren't given here. A pair of members is compared in the methods that have both. The methods disagree on it if two put it in opposite orders, each by more than any stated margin, and it's otherwise too close to tell if one is within that margin. Signs are counted likewise. A percentage is null where the mean size is within the margin. Agreement between methods doesn't show that they're right.", "quantities": [{"quantity": "adsorption energy, in eV", "methods_and_checks": ["Plane-wave PAW DFT, with one adsorbate in a periodic slab's cell. A learned potential proposed the poses, r²SCAN+rVV10 relaxed the best, and the other functionals took its lowest structure, which they relaxed again on metals and left as it was elsewhere, so another form may be lower in them. Each value is for the lowest structure found in which the adsorbate stays whole, counted from the clean slab and the free adsorbate, and is negative for binding. A member that reacted in every start, or in effect in its lowest structure, is missing. Reactions weren't searched for and no barrier was calculated, so a member with no remark on a lower product may be only metastable too. Members can also differ in their cell, as each one's coverage shows, and unlike surfaces in their slab's thickness and in how fully they're ended. The methods beyond DFT are single points on r²SCAN+rVV10's structures. The RPA takes the whole slab and PBEsol's orbitals, and rSE adds renormalised single excitations. A CCSD(T)-corrected value is RPA+rSE's on the slab, or failing that r²SCAN+rVV10's, plus CCSD(T)'s difference from it on a capped cluster."], "members": [{"member": "SiH4", "note": "0.8 per nm²; no bond to the surface; in r²SCAN+rVV10 its class is unchecked against measurements; in RPA+rSE its class is unchecked against measurements", "RPA+rSE": -0.15, "RPA": -0.11, "r²SCAN+rVV10": -0.13, "rev-vdW-DF2": -0.12, "RPBE-D3": -0.13, "HSE06-D3": -0.18, "ωB97M-V": -0.15}, {"member": "SiCl4", "note": "0.8 per nm²; no bond to the surface; in r²SCAN+rVV10 its class is unchecked against measurements; in RPA+rSE its class is unchecked against measurements", "RPA+rSE": -0.28, "RPA": -0.23, "r²SCAN+rVV10": -0.27, "rev-vdW-DF2": -0.24, "RPBE-D3": -0.25, "HSE06-D3": -0.35, "ωB97M-V": -0.31}], "agreement": {"margin": 0.05, "all methods": {"on_each_member's_sign": {"agree": 2, "disagree": 0}, "on_each_pair's_order": {"agree": 1, "disagree": 0}}, "RPA against RPA+rSE": {"on_each_member's_sign": {"agree": 2, "disagree": 0}, "on_each_pair's_order": {"agree": 1, "disagree": 0}, "mean_difference": 0.045, "mean_absolute_difference_as_percent_of_the_mean_size": 20.9, "mean_absolute_difference_in_changes_between_members_as_percent_of_their_mean_size": 7.7}, "r²SCAN+rVV10 against RPA+rSE": {"on_each_member's_sign": {"agree": 2, "disagree": 0}, "on_each_pair's_order": {"agree": 1, "disagree": 0}, "mean_difference": 0.015, "mean_absolute_difference_as_percent_of_the_mean_size": 7.0, "mean_absolute_difference_in_changes_between_members_as_percent_of_their_mean_size": 7.7}, "rev-vdW-DF2 against RPA+rSE": {"on_each_member's_sign": {"agree": 2, "disagree": 0}, "on_each_pair's_order": {"agree": 1, "disagree": 0}, "mean_difference": 0.035, "mean_absolute_difference_as_percent_of_the_mean_size": 16.3, "mean_absolute_difference_in_changes_between_members_as_percent_of_their_mean_size": 7.7}, "RPBE-D3 against RPA+rSE": {"on_each_member's_sign": {"agree": 2, "disagree": 0}, "on_each_pair's_order": {"agree": 1, "disagree": 0}, "mean_difference": 0.025, "mean_absolute_difference_as_percent_of_the_mean_size": 11.6, "mean_absolute_difference_in_changes_between_members_as_percent_of_their_mean_size": 7.7}, "HSE06-D3 against RPA+rSE": {"on_each_member's_sign": {"agree": 2, "disagree": 0}, "on_each_pair's_order": {"agree": 1, "disagree": 0}, "mean_difference": -0.05, "mean_absolute_difference_as_percent_of_the_mean_size": 23.3, "mean_absolute_difference_in_changes_between_members_as_percent_of_their_mean_size": 30.8}, "ωB97M-V against RPA+rSE": {"on_each_member's_sign": {"agree": 2, "disagree": 0}, "on_each_pair's_order": {"agree": 1, "disagree": 0}, "mean_difference": -0.015, "mean_absolute_difference_as_percent_of_the_mean_size": 7.0, "mean_absolute_difference_in_changes_between_members_as_percent_of_their_mean_size": 23.1}}}]}